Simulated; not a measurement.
{"formula": "La4Ni2Al5", "space_group": "P2/m", "property": "plasma frequency and Fermi velocity", "method": {"name": "r²SCAN", "program": "The DFT code and BoltzTraP2 26.3.1", "known_error": "In our tests on 28 metals, its plasma frequencies missed the measured ones by 13% in the median and were mostly too high, most of all in the magnets Fe and FeSn, at 1.7 and 2.6 times the measured."}, "notes": ["BoltzTraP2 interpolated the bands from 4400 irreducible k-points. The sums over the Fermi surface are at 300 K, without spin–orbit coupling. The plasma frequency is Drude's, unscreened. All electrons are taken to have one mean free path λ, which isn't calculated. Correlations that make electrons heavier are left out."], "caution": "The crystal's structure or ground state is in some doubt; see the notes after the results.", "structure": {"cell": {"a": 7.263, "b": 3.809, "c": 9.458, "beta": 93.17}, "sites": [["La", "2m", 0.2582, 0, 0.5522], ["La", "2m", 0.3394, 0, 0.1316], ["Ni", "2n", 0.4306, 0.5, 0.3573], ["Al", "1b", 0, 0.5, 0], ["Al", "2n", 0.0611, 0.5, 0.2968], ["Al", "2n", 0.2881, 0.5, 0.8339]], "relaxed_in": "r²SCAN", "starting_structure": "a guess, made by putting other elements into a known structure and scaling its cell"}, "values": {"plasma_frequency_eV": 3.34, "rms_fermi_velocity_1e5_m_per_s": 3.74, "resistivity_times_mean_free_path_1e-16_ohm_m2": 17.8, "lowest_plasma_frequency_eV": 2.55, "highest_plasma_frequency_eV": 4.24, "resistivity_times_mean_free_path_along_best_axis_1e-16_ohm_m2": 12.0, "resistivity_times_mean_free_path_along_worst_axis_1e-16_ohm_m2": 27.9}, "ground_state": {"method": "r²SCAN", "program": "dft", "energy_above_hull_meV_per_atom": 237, "magnetic_order": "none"}, "notes_on_the_results": {"notes": ["The plasma frequency is 4.24 eV along b, 3.00 at 12° from a and 2.55 at 12° from the normal to the ab plane, with a root mean square of 3.34. On their own k-mesh, these sums have 0.73 states per eV and atom at the Fermi level.", "The resistivity times λ is 12.0 × 10⁻¹⁶ Ω m² along b, 20.1 at 8° from a and 27.9 at 8° from the normal to the ab plane, with a harmonic mean of 17.8.", "The remaining notes are on the crystal's structure and ground state.", "The crystal's relaxation moved far from the starting structure."]}, "run_times": {"this_property": ["r²SCAN single point with band energies, 12 runs (11 atoms, 168 k-points): from 11 s (bands at 84 k-points) to 49 s (bands at 1,466 k-points) on 16 vCPUs (AMD EPYC), summing to 5.5 min.", "BoltzTraP2, band interpolation and Boltzmann transport, 4 runs (11 atoms, 10 bands): from 2 s (84 irreducible k-points) to 10 s (1,572 irreducible k-points) on 4 vCPUs (AMD EPYC), summing to 18 s.", "BoltzTraP2, band interpolation and Boltzmann transport (11 atoms, 10 bands, 4,400 irreducible k-points): 76 s on 32 vCPUs (AMD EPYC).", "Together these used 2.2 vCPU-hours."]}}